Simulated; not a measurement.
{"material": "Cmcm CaPtO₃(110) on Ia-3 Dy₂O₃(110)", "family": "junctions of semiconductors and insulators", "design": {"substrate": "Dy2O3", "film": "CaPtO3", "fit": 1}, "method": "One abrupt interface between two stoichiometric slabs in vacuum, at 0 K, with the film strained to the substrate. Indices are on the axes of each space group's standard setting. Each crystal was relaxed beforehand in r²SCAN+rVV10 in VASP. The learned potential PET-MAD ranked its faces and endings, and with D3 chose the arrangement, and but for magnetic metals and some other magnets set the film's thinning and inner displacements and each slab's far face, which DFT holds as they are. r²SCAN+rVV10 in our DFT code (PAW, 480 eV, dipole correction) relaxed up to 6 Å on each side of the interface, and the same atoms of each slab alone, for up to three pairs of endings. The values are those of the pair with the highest work of separation less the cost of its two cuts, which is the potential's less what the bare slabs gain in DFT. Band edges are those of the unstrained bulk crystals in HSE06, plus any spin–orbit shift from r²SCAN in VASP, lined up by the atoms' potentials in each slab's middle, and followed to the interface along any field there.", "check_against_measurements": {"summary": "The valence offsets were compared with published measurements on 103 pairs, whatever face was measured, and the conduction offsets on 40, many of them derived from measured gaps. They were 0.91 and 0.93 eV off (root mean square). Half of the valence offsets were within 0.38 eV, but 19 missed by over 1 eV, and the worst by 3.9 eV. Sorted afterwards, those with a face that is said to be made neutral by a partly filled plane, or with a warning of a field, did no better than predicting no change, and those with a gap of over 6 eV were about 1.2 eV off. The work and the dipole are unchecked. About a fifth of the library was added after this comparison: most of its magnets, ordered alloys and semimetals, every crystal of over 24 atoms, and those with Pr, Nd or a noble gas.", "properties": {"valence offset": {"bar": "missed, with a mean error in a change of 0.92 eV, against a bar of 0.35 and 1.76 for predicting no change", "least_change_taken_as_resolved": "0.95 eV"}, "conduction offset": {"bar": "missed, with a mean error in a change of 0.70 eV, against a bar of 0.35 and 1.42 for predicting no change", "least_change_taken_as_resolved": "0.95 eV"}}}, "known_limit": "Where our DFT code holds a lanthanide's 4f shell in the core, it uses pslibrary's PAW files with an added f projector. That projector was set by agreement with VASP, so a repeat in VASP isn't wholly independent. Our DFT code often warns that a k-mesh, which is shifted off Γ, lacks the crystal's symmetry. For 107 bulk crystals with that warning, the HSE06 gaps were within 0.1 eV of VASP's. Its effect on the slabs is untested.", "warnings": ["The 4f electrons of Dy are held in the core, as for a trivalent atom, by pslibrary's PAW files with an added f projector that was set by agreement with VASP.", "Only those faces of Dy₂O₃ that have small cells were tried, so it may have one of lower energy.", "Nothing tests how far the two crystals would react in time, or whether this interface could be grown. Other faces, endings or oxygen contents can give very different values."], "caution": "Some of these results are doubtful; see the notes after them.", "substrate": {"formula": "Dy2O3", "space_group": "Ia-3", "lattice_lengths_A": [10.57, 10.57, 10.57], "face": "(110)", "cells_in_the_ending": 1, "outer_planes_before_relaxing": "Dy₃O₃, DyO₃ at 0.4 Å, DyO₃ at 1.9 Å, Dy₃O₂ at 2.2 Å", "on_the_relaxed_bare_face": "each element's outermost atom lies at a depth of 0.0 Å for O and 0.0 Å for Dy", "hse06_gap_eV": 5.49, "r2scan_rvv10_gap_without_spin_orbit_coupling_eV": 4.43, "spin_orbit_coupling_included": true, "bare_ionisation_energy_eV": 5.86, "bare_electron_affinity_eV": 0.37}, "film": {"formula": "CaPtO3", "space_group": "Cmcm", "lattice_lengths_A": [3.142, 9.849, 7.357], "face": "(110)", "cells_in_the_ending": 1, "outer_planes_before_relaxing": "O₂, Ca at 0.4 Å, Pt₂O at 1.0 Å, O at 1.4 Å", "on_the_relaxed_bare_face": "each element's outermost atom lies at a depth of 0.0 Å for O, 0.4 Å for Ca and 1.1 Å for Pt", "note": "The lattice lengths are the unstrained crystal's, and the bare levels the strained film's.", "hse06_gap_eV": 3.11, "r2scan_rvv10_gap_without_spin_orbit_coupling_eV": 1.64, "spin_orbit_coupling_included": true, "bare_ionisation_energy_eV": 6.17, "bare_electron_affinity_eV": 3.06}, "fit": "2 cells of CaPtO₃(110) on 1 of Dy₂O₃(110), with [1-1-2] along [1-1-1], in 79.0 Å² and 260 atoms; the film is strained by +2.2% and +1.6% in the plane and −0.6% along its normal", "values": {"valence_offset_eV": 0.94, "conduction_offset_eV": -1.44, "work_of_separation_J_per_m2": 2.76, "shortest_distance_across_A": 2.02, "interface_dipole_eV": 1.26, "alignment": "straddling (type I), with the lower conduction edge in CaPtO₃ and the higher valence edge in CaPtO₃"}, "standard_errors": {}, "definitions": {"valence_offset_eV": "The film's valence edge less the substrate's.", "conduction_offset_eV": "The film's conduction edge less the substrate's.", "work_of_separation_J_per_m2": "The energy to part the interface into two relaxed slabs, with the film still strained.", "shortest_distance_across_A": "The shortest distance between an atom of the substrate and one of the film.", "interface_dipole_eV": "How far joining raises the film's levels against the substrate's, from where a common vacuum level puts them."}, "search": ["the learned potential PET-MAD, with D3's dispersion, relaxed 128 placings of 4 pairs of endings, and has a work of separation of 2.80 J/m² for this one", "Dy₂O₃ ends, before relaxing and in one cell of its face, in Dy₃O₃, DyO₃ at 0.4 Å, DyO₃ at 1.9 Å, Dy₃O₂ at 2.2 Å", "CaPtO₃ ends, before relaxing and in one cell of its face, in O₂, Ca at 0.4 Å, Pt₂O at 1.0 Å, O at 1.4 Å", "the potential has no spin, and was given Y in place of Dy"], "other_endings": ["in the same DFT with Dy₂O₃ ending in DyO₃, Dy₃O₂ at 0.4 Å, O at 0.6 Å, Dy₃O₃ at 2.1 Å, which ranks 0.71 J/m² behind: valence offset +0.42 eV, conduction offset −1.97 eV, dipole +0.53 eV and work of separation 2.04 J/m², with a bare ionisation energy of 6.06 eV for Dy₂O₃ and Pt–O nearest across (its joined cell's furthest atom, of O, moved 1.21 Å; less sure, for states deep in a bare slab's gap and a rearranged joined cell)", "in the same DFT with Dy₂O₃ ending in DyO₃, Dy₃O₂ at 0.4 Å, O at 0.6 Å, Dy₃O₃ at 2.1 Å and CaPtO₃ ending in O, O at 0.8 Å, Ca at 1.1 Å, Pt₂O at 1.8 Å (the cut goes through a plane of O₂, and leaves it partly filled, with O), which ranks 0.72 J/m² behind: valence offset +1.07 eV, conduction offset −1.31 eV, dipole +1.78 eV and work of separation 2.23 J/m², with a bare ionisation energy of 6.06 eV for Dy₂O₃, a bare ionisation energy of 6.77 eV for CaPtO₃ and Pt–O nearest across (its joined cell's furthest atom, of O, moved 1.33 Å; less sure, for states deep in a bare slab's gap and a rearranged joined cell)"], "bonding": "shortest distance across 2.02 Å (Pt–O, the film's atom first); contacts within 1.17 times their covalent radii and 0.7 Å of both atoms' shortest: Pt–O 5.1 per nm² at 2.02–2.11 Å, O–Dy 13.9 per nm² at 2.21–2.75 Å, Ca–O 6.3 per nm² at 2.31–2.51 Å, Ca–Dy 1.3 per nm² at 2.99 Å", "structure": {"cell_A": [[9.154, 0.0, 0.0], [-3.051, 8.63, 0.0], [0.0, 0.0, 56.0]], "symbols": "O Dy O O Dy Dy O O Dy O Dy O O O Dy Dy O O O Dy O Dy O O Dy Dy O O Dy O Dy O O O Dy Dy O O O Dy O Dy O O Dy Dy O O Dy O Dy O O O Dy Dy O O O Dy O Dy O O Dy Dy O O Dy O Dy O O O Dy Dy O O O Dy O Dy O O Dy Dy O O Dy O Dy O O O Dy Dy O O O Dy O O Ca O Pt Pt O Ca O O O O Ca O Pt Pt O Ca O O O O Ca O Pt Pt O Ca O O O O Ca O Pt Pt O Ca O O O O Ca O Pt Pt O Ca O O O O Ca O Pt Pt O Ca O O O O Ca O Pt Pt O Ca O O O O Ca O Pt Pt O Ca O O O O Ca O Pt Pt O Ca O O O O Ca O Pt Pt O Ca O O O O Ca O Pt Pt O Ca O O O O Ca O Pt Pt O Ca O O O O Ca O Pt Pt O Ca O O O O Ca O Pt Pt O Ca O O O O Ca O Pt Pt O Ca O O O O Ca O Pt Pt O Ca O O", "substrate_atoms": 100, "positions_from_the_learned_potential_A": [[0.85, 4.25, 7.4], [4.31, 0.21, 7.58], [3.82, 2.33, 7.46], [6.64, 5.92, 7.62], [1.54, 2.22, 7.76], [4.6, 6.52, 7.79], [2.44, 6.97, 7.66], [-0.66, 1.95, 7.97], [-1.24, 4.16, 7.94], [2.26, 0.02, 8.01], [1.72, 5.34, 9.11], [5.24, 7.82, 9.35], [5.24, 0.81, 9.41], [4.03, 5.22, 9.39], [4.4, 2.99, 9.5], [-1.71, 7.25, 9.42], [6.59, 3.38, 9.64], [2.08, 3.1, 9.68], [-0.47, 5.39, 9.64], [7.47, 1.25, 9.75], [-0.73, 8.53, 11.06], [4.37, 6.62, 11.18], [2.05, 6.43, 11.13], [-0.46, 2.31, 11.32], [-1.51, 4.32, 11.4], [1.52, 8.63, 11.41], [6.58, 6.33, 11.46], [4.05, 2.21, 11.63], [1.73, 2.02, 11.63], [6.84, 0.07, 11.72], [-1.33, 7.41, 13.02], [6.58, 3.23, 13.1], [4.05, 5.57, 13.11], [-0.47, 5.25, 13.19], [1.72, 5.67, 13.26], [7.82, 1.36, 13.26], [2.05, 3.46, 13.34], [0.85, 7.83, 13.42], [0.85, 0.8, 13.43], [4.38, 3.38, 13.51], [3.9, 8.62, 14.81], [7.43, 4.45, 14.89], [-2.32, 6.71, 14.9], [3.78, 1.84, 15.04], [4.58, 6.47, 15.13], [1.53, 2.16, 15.13], [-0.73, 2.48, 15.22], [2.32, 6.24, 15.36], [1.72, 8.49, 15.37], [5.25, 4.32, 15.45], [7.82, 0.94, 16.76], [2.2, 3.51, 16.84], [-0.85, 5.11, 16.85], [1.0, 0.86, 16.92], [-1.72, 7.27, 17.0], [4.38, 2.96, 17.0], [0.47, 7.7, 17.08], [5.11, 7.37, 17.16], [5.63, 1.09, 17.17], [1.33, 5.53, 17.24], [5.38, 4.23, 18.55], [1.33, 2.3, 18.63], [8.16, 2.11, 18.64], [2.58, 6.61, 18.78], [4.58, 0.0, 18.87], [-1.53, 4.32, 18.87], [3.53, 2.02, 18.96], [-2.05, 6.52, 19.1], [4.77, 6.33, 19.11], [0.73, 4.4, 19.19], [4.82, 3.06, 20.49], [0.57, 7.54, 20.65], [0.99, 1.32, 20.65], [5.67, 0.91, 20.45], [7.78, 1.37, 20.89], [1.73, 5.62, 20.78], [5.16, 7.75, 20.94], [7.02, 3.56, 20.89], [3.92, 5.11, 20.9], [-1.65, 7.76, 20.91], [0.81, 4.4, 22.48], [4.56, 0.13, 22.34], [3.68, 2.37, 22.21], [-2.04, 6.32, 22.47], [1.56, 2.19, 22.69], [4.74, 6.28, 22.62], [2.51, 6.77, 22.86], [-0.56, 1.97, 22.97], [7.63, 4.09, 22.93], [2.37, 0.11, 23.03], [1.52, 5.33, 24.37], [5.38, 7.23, 24.74], [4.83, 0.78, 25.04], [5.55, 4.54, 23.63], [4.61, 2.76, 24.16], [-1.57, 7.33, 24.35], [6.14, 1.57, 22.9], [2.42, 2.88, 24.79], [-1.12, 5.23, 24.88], [7.42, 0.82, 24.46], [3.81, 5.05, 48.6], [6.59, 3.08, 48.6], [7.6, 0.98, 48.2], [6.43, 5.8, 47.91], [7.56, 4.24, 47.47], [1.53, 2.04, 47.47], [-0.41, 2.61, 47.2], [4.61, 3.24, 47.25], [5.39, 8.13, 46.47], [5.91, 1.28, 46.47], [4.54, 5.9, 45.54], [7.13, 4.07, 45.54], [8.17, 1.81, 45.19], [4.2, 2.67, 44.9], [-0.8, 5.3, 44.54], [2.25, 3.15, 44.54], [0.28, 3.61, 44.28], [5.39, 4.35, 43.87], [-0.06, 0.43, 43.45], [6.57, 2.19, 43.45], [5.13, 6.69, 42.65], [-1.5, 4.93, 42.66], [-0.37, 2.69, 42.3], [4.79, 3.51, 41.8], [5.87, 1.8, 41.56], [5.87, 8.27, 41.57], [0.85, 4.4, 41.33], [6.0, 5.22, 40.83], [0.5, 1.22, 40.48], [7.14, 2.99, 40.47], [5.7, 7.49, 39.68], [-0.94, 5.72, 39.68], [0.2, 3.49, 39.33], [5.36, 4.31, 38.83], [6.43, 2.6, 38.59], [0.33, 0.44, 38.59], [7.51, 0.89, 38.36], [6.56, 6.02, 37.86], [1.07, 2.02, 37.5], [7.7, 3.78, 37.5], [3.21, 3.97, 36.71], [5.73, 2.21, 36.71], [0.76, 4.29, 36.35], [5.92, 5.1, 35.86], [7.0, 3.39, 35.62], [0.9, 1.24, 35.62], [8.08, 1.68, 35.38], [-2.03, 6.82, 34.89], [1.63, 2.82, 34.53], [-0.89, 4.58, 34.53], [3.77, 4.77, 33.73], [6.29, 3.0, 33.73], [7.43, 0.77, 33.38], [6.49, 5.9, 32.88], [7.56, 4.19, 32.64], [1.46, 2.03, 32.64], [-0.51, 2.48, 32.41], [4.64, 3.3, 31.91], [2.2, 3.62, 31.56], [-0.33, 5.38, 31.55], [4.35, 5.55, 30.76], [6.86, 3.78, 30.76], [8.01, 1.59, 30.36], [-2.1, 6.69, 29.9], [-1.03, 4.98, 29.68], [2.03, 2.83, 29.68], [0.07, 3.28, 29.38], [5.22, 4.1, 28.91], [8.87, 0.07, 28.57], [6.34, 1.9, 28.64], [4.91, 6.33, 27.81], [7.42, 4.55, 27.81], [-0.5, 2.48, 27.25], [4.57, 3.18, 26.76], [-0.47, 5.75, 26.73], [2.6, 3.65, 26.71], [0.7, 4.18, 26.32], [5.77, 5.03, 25.93], [0.31, 0.82, 25.64], [6.83, 2.6, 25.65], [0.76, 0.73, 48.6], [0.49, 7.39, 48.6], [1.5, 5.3, 48.2], [3.37, 1.49, 47.91], [1.46, 8.56, 47.47], [4.58, 6.35, 47.47], [2.64, 6.92, 47.2], [-1.49, 7.55, 47.25], [2.34, 3.81, 46.47], [-0.19, 5.6, 46.47], [1.49, 1.59, 45.54], [1.03, 8.39, 45.54], [2.07, 6.12, 45.19], [-1.9, 6.99, 44.9], [5.3, 0.99, 44.54], [5.3, 7.47, 44.54], [3.33, 7.92, 44.28], [2.34, 0.03, 43.87], [2.99, 4.74, 43.45], [0.47, 6.5, 43.45], [2.08, 2.37, 42.65], [4.6, 0.61, 42.66], [2.68, 7.01, 42.3], [-1.31, 7.82, 41.8], [-0.23, 6.11, 41.56], [2.82, 3.96, 41.57], [6.95, 0.09, 41.33], [2.95, 0.91, 40.83], [3.56, 5.54, 40.48], [1.03, 7.3, 40.47], [2.65, 3.17, 39.68], [5.17, 1.41, 39.68], [3.25, 7.81, 39.33], [-0.74, 8.62, 38.83], [0.33, 6.91, 38.59], [3.38, 4.75, 38.59], [1.41, 5.2, 38.36], [3.51, 1.7, 37.86], [4.12, 6.34, 37.5], [1.6, 8.1, 37.5], [-2.89, 8.28, 36.71], [-0.37, 6.52, 36.71], [3.81, 8.6, 36.35], [2.87, 0.79, 35.86], [0.9, 7.71, 35.62], [3.95, 5.55, 35.62], [1.97, 6.0, 35.38], [4.08, 2.5, 34.89], [4.68, 7.13, 34.53], [5.21, 0.27, 34.53], [0.72, 0.45, 33.73], [0.19, 7.32, 33.73], [1.32, 5.09, 33.38], [3.43, 1.58, 32.88], [1.46, 8.51, 32.64], [4.51, 6.35, 32.64], [2.54, 6.8, 32.41], [-1.46, 7.61, 31.91], [5.25, 7.93, 31.56], [5.78, 1.06, 31.55], [1.31, 1.24, 30.76], [0.75, 8.09, 30.77], [1.9, 5.89, 30.38], [4.01, 2.39, 29.89], [5.07, 0.67, 29.7], [5.08, 7.13, 29.68], [3.11, 7.6, 29.41], [-0.89, 8.4, 28.95], [2.76, 4.42, 28.57], [0.22, 6.2, 28.58], [1.88, 2.04, 27.8], [4.33, 0.26, 27.86], [2.48, 6.79, 27.32], [-1.54, 7.48, 26.82], [5.62, 1.44, 26.8], [5.64, 7.93, 26.72], [3.72, 8.45, 26.47], [2.78, 0.77, 26.08], [3.3, 5.24, 25.69], [0.64, 7.0, 25.58]], "relaxed_positions_A": [[0.85, 4.25, 7.4], [4.31, 0.21, 7.58], [3.82, 2.33, 7.46], [6.64, 5.92, 7.62], [1.54, 2.22, 7.76], [4.6, 6.52, 7.79], [2.44, 6.97, 7.66], [-0.66, 1.95, 7.97], [-1.24, 4.16, 7.94], [2.26, 0.02, 8.01], [1.72, 5.34, 9.11], [5.24, 7.82, 9.35], [5.24, 0.81, 9.41], [4.03, 5.22, 9.39], [4.4, 2.99, 9.5], [-1.71, 7.25, 9.42], [6.59, 3.38, 9.64], [2.08, 3.1, 9.68], [-0.47, 5.39, 9.64], [7.47, 1.25, 9.75], [-0.73, 8.53, 11.06], [4.37, 6.62, 11.18], [2.05, 6.43, 11.13], [-0.46, 2.31, 11.32], [-1.51, 4.32, 11.4], [1.52, 8.63, 11.41], [6.58, 6.33, 11.46], [4.05, 2.21, 11.63], [1.73, 2.02, 11.63], [6.84, 0.07, 11.72], [-1.33, 7.41, 13.02], [6.58, 3.23, 13.1], [4.05, 5.57, 13.11], [-0.47, 5.25, 13.19], [1.72, 5.67, 13.26], [7.82, 1.36, 13.26], [2.05, 3.46, 13.34], [0.85, 7.83, 13.42], [0.85, 0.8, 13.43], [4.38, 3.38, 13.51], [3.9, 8.62, 14.81], [7.43, 4.45, 14.89], [-2.32, 6.71, 14.9], [3.78, 1.84, 15.04], [4.58, 6.47, 15.13], [1.53, 2.16, 15.13], [-0.73, 2.48, 15.22], [2.32, 6.24, 15.36], [1.72, 8.49, 15.37], [5.25, 4.32, 15.45], [7.82, 0.94, 16.76], [2.2, 3.51, 16.84], [-0.85, 5.11, 16.85], [1.0, 0.86, 16.92], [-1.72, 7.27, 17.0], [4.38, 2.96, 17.0], [0.47, 7.7, 17.08], [5.11, 7.37, 17.16], [5.63, 1.09, 17.17], [1.33, 5.53, 17.24], [5.38, 4.23, 18.55], [1.33, 2.3, 18.63], [8.16, 2.11, 18.64], [2.58, 6.61, 18.78], [4.58, 0.0, 18.87], [-1.53, 4.32, 18.87], [3.53, 2.02, 18.96], [-2.05, 6.52, 19.1], [4.77, 6.33, 19.11], [0.73, 4.4, 19.19], [4.83, 3.06, 20.48], [0.57, 7.54, 20.66], [0.99, 1.31, 20.64], [5.67, 0.9, 20.47], [7.79, 1.37, 20.85], [1.73, 5.63, 20.77], [5.16, 7.74, 20.93], [7.02, 3.56, 20.87], [3.91, 5.11, 20.9], [-1.64, 7.76, 20.9], [0.79, 4.39, 22.46], [4.55, 0.15, 22.33], [3.66, 2.37, 22.19], [-2.05, 6.31, 22.45], [1.54, 2.19, 22.67], [4.73, 6.28, 22.59], [2.51, 6.79, 22.86], [-0.57, 1.93, 22.94], [7.61, 4.04, 22.92], [2.37, 0.11, 23.03], [1.5, 5.34, 24.34], [5.36, 7.22, 24.72], [4.84, 0.78, 25.0], [5.55, 4.56, 23.64], [4.59, 2.78, 24.12], [-1.6, 7.32, 24.32], [6.12, 1.67, 22.87], [2.41, 2.85, 24.77], [-1.12, 5.23, 24.86], [7.38, 0.8, 24.41], [3.82, 5.05, 48.55], [6.6, 3.09, 48.55], [7.61, 0.99, 48.14], [6.43, 5.81, 47.85], [7.57, 4.25, 47.41], [1.53, 2.05, 47.41], [-0.4, 2.62, 47.15], [4.62, 3.24, 47.2], [5.39, 8.13, 46.41], [5.92, 1.29, 46.41], [4.55, 5.91, 45.48], [7.14, 4.08, 45.48], [8.18, 1.81, 45.14], [4.21, 2.68, 44.85], [-0.79, 5.31, 44.49], [2.26, 3.16, 44.49], [0.29, 3.61, 44.23], [5.39, 4.35, 43.82], [-0.05, 0.43, 43.4], [6.58, 2.2, 43.39], [5.14, 6.7, 42.6], [-1.49, 4.93, 42.6], [-0.36, 2.7, 42.24], [4.8, 3.52, 41.75], [5.88, 1.81, 41.51], [5.88, 8.28, 41.51], [0.85, 4.41, 41.28], [6.01, 5.23, 40.78], [0.51, 1.23, 40.42], [7.14, 2.99, 40.42], [5.71, 7.49, 39.62], [-0.93, 5.73, 39.63], [0.2, 3.5, 39.27], [5.37, 4.31, 38.77], [6.44, 2.6, 38.54], [0.34, 0.45, 38.54], [7.52, 0.89, 38.3], [6.57, 6.03, 37.8], [1.08, 2.03, 37.45], [7.71, 3.79, 37.44], [3.22, 3.98, 36.65], [5.74, 2.21, 36.65], [0.77, 4.3, 36.3], [5.93, 5.11, 35.8], [7.01, 3.4, 35.56], [0.9, 1.24, 35.56], [8.08, 1.69, 35.33], [-2.02, 6.82, 34.83], [1.64, 2.83, 34.47], [-0.88, 4.59, 34.47], [3.78, 4.77, 33.68], [6.3, 3.01, 33.68], [7.43, 0.78, 33.32], [6.49, 5.91, 32.83], [7.57, 4.2, 32.59], [1.47, 2.04, 32.59], [-0.51, 2.49, 32.35], [4.65, 3.31, 31.86], [2.2, 3.62, 31.5], [-0.32, 5.39, 31.5], [4.37, 5.55, 30.71], [6.86, 3.79, 30.72], [8.02, 1.59, 30.31], [-2.1, 6.69, 29.85], [-1.02, 4.98, 29.63], [2.04, 2.83, 29.63], [0.07, 3.29, 29.33], [5.22, 4.09, 28.86], [8.87, 0.07, 28.54], [6.34, 1.9, 28.59], [4.91, 6.32, 27.78], [7.41, 4.55, 27.77], [-0.5, 2.48, 27.2], [4.56, 3.17, 26.72], [-0.47, 5.76, 26.69], [2.59, 3.64, 26.66], [0.7, 4.18, 26.29], [5.76, 5.04, 25.91], [0.28, 0.82, 25.6], [6.85, 2.57, 25.62], [0.77, 0.74, 48.55], [0.5, 7.4, 48.55], [1.51, 5.31, 48.14], [3.38, 1.49, 47.85], [1.47, 8.56, 47.41], [4.59, 6.36, 47.41], [2.65, 6.93, 47.15], [-1.48, 7.56, 47.2], [2.34, 3.82, 46.41], [-0.18, 5.6, 46.41], [1.5, 1.59, 45.48], [1.04, 8.39, 45.48], [2.08, 6.13, 45.14], [-1.89, 7.0, 44.85], [5.31, 1.0, 44.49], [5.31, 7.47, 44.49], [3.34, 7.93, 44.23], [2.34, 0.04, 43.82], [3.0, 4.75, 43.4], [0.48, 6.51, 43.39], [2.09, 2.38, 42.6], [4.61, 0.62, 42.6], [2.69, 7.02, 42.24], [-1.3, 7.83, 41.75], [-0.22, 6.12, 41.51], [2.83, 3.96, 41.51], [6.96, 0.1, 41.28], [2.96, 0.91, 40.78], [3.56, 5.55, 40.42], [1.04, 7.31, 40.42], [2.65, 3.18, 39.62], [5.18, 1.42, 39.63], [3.26, 7.81, 39.27], [-0.74, 8.63, 38.77], [0.34, 6.92, 38.54], [3.39, 4.76, 38.54], [1.42, 5.21, 38.3], [3.52, 1.71, 37.8], [4.13, 6.34, 37.45], [1.61, 8.11, 37.44], [-2.88, 8.29, 36.65], [-0.36, 6.53, 36.65], [3.82, 8.61, 36.3], [2.88, 0.79, 35.8], [0.9, 7.72, 35.56], [3.96, 5.56, 35.56], [1.98, 6.01, 35.33], [4.09, 2.51, 34.83], [4.69, 7.14, 34.47], [5.22, 0.27, 34.47], [0.73, 0.46, 33.68], [0.2, 7.33, 33.68], [1.33, 5.09, 33.32], [3.44, 1.59, 32.83], [1.47, 8.51, 32.59], [4.52, 6.36, 32.59], [2.54, 6.8, 32.35], [-1.45, 7.62, 31.86], [5.26, 7.94, 31.5], [5.78, 1.07, 31.5], [1.32, 1.24, 30.71], [0.75, 8.1, 30.72], [1.91, 5.89, 30.33], [4.01, 2.39, 29.85], [5.07, 0.67, 29.65], [5.08, 7.14, 29.64], [3.11, 7.6, 29.37], [-0.9, 8.39, 28.9], [2.76, 4.42, 28.53], [0.23, 6.2, 28.55], [1.89, 2.03, 27.77], [4.32, 0.25, 27.81], [2.47, 6.77, 27.29], [-1.56, 7.48, 26.77], [5.62, 1.43, 26.75], [5.62, 7.93, 26.69], [3.71, 8.44, 26.44], [2.78, 0.76, 26.03], [3.28, 5.23, 25.65], [0.64, 7.0, 25.56]], "largest_force_eV_per_A": 0.062}, "notes_on_the_results": {"warnings": ["In the slab of CaPtO₃, the elements' potentials have shifted from the bulk's by amounts that differ by 0.29 eV, and their mean places its edges.", "Alone, the slab of CaPtO₃ has states deep in its gap, as a face that isn't fully reconstructed does. Its bare levels, the dipole and the work may therefore be far from a real surface's, and so may the line-up where the crystals hardly bond.", "The joined cell has rearranged, moving an atom of O in Dy₂O₃ by 2.4 Å, and another search could end elsewhere."]}, "run_times": ["structure search with the learned potential PET-MAD and D3 (260 atoms): 1,360 s on 16 vCPUs (AMD EPYC).", "r²SCAN+rVV10 potentials and edges of a bulk crystal in our DFT code, 2 runs (10 to 40 atoms): 5 to 9 s each on 16 vCPUs (AMD EPYC).", "HSE06 band edges of a bulk crystal in our DFT code (40 atoms): 116 s on 60 vCPUs (AMD EPYC).", "HSE06 band edges of a bulk crystal in our DFT code (10 atoms): 6 s on 16 vCPUs (AMD EPYC).", "r²SCAN+rVV10 relaxation of a slab in our DFT code, 7 runs (100 to 260 atoms): 68 to 1,388 s each on 16 vCPUs (AMD EPYC, Intel Xeon).", "r²SCAN+rVV10 single point of a slab in our DFT code, 3 runs (260 atoms): 482 to 807 s each on 60 vCPUs (AMD EPYC, Intel Xeon).", "r²SCAN+rVV10 single point of a slab in our DFT code, 4 runs (100 to 160 atoms): 77 to 341 s each on 16 vCPUs (AMD EPYC)."]}